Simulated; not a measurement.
{"material": "P31c Ge₃N₄(10-10) on I-42d CuAlTe₂(110)", "family": "junctions of semiconductors and insulators", "design": {"substrate": "CuAlTe2", "film": "Ge3N4", "fit": 1}, "method": "One abrupt interface between two stoichiometric slabs in vacuum, at 0 K, with the film strained to the substrate. Indices are on the axes of each space group's standard setting. Each crystal was relaxed beforehand in r²SCAN+rVV10 in VASP. The learned potential PET-MAD ranked its faces and endings, and with D3 chose the arrangement, and but for magnetic metals and some other magnets set the film's thinning and inner displacements and each slab's far face, which DFT holds as they are. r²SCAN+rVV10 in our DFT code (PAW, 480 eV, dipole correction) relaxed up to 6 Å on each side of the interface, and the same atoms of each slab alone, for up to three pairs of endings. The values are those of the pair with the highest work of separation less the cost of its two cuts, which is the potential's less what the bare slabs gain in DFT. Band edges are those of the unstrained bulk crystals in HSE06, plus any spin–orbit shift from r²SCAN in VASP, lined up by the atoms' potentials in each slab's middle, and followed to the interface along any field there.", "check_against_measurements": {"summary": "The valence offsets were compared with published measurements on 103 pairs, whatever face was measured, and the conduction offsets on 40, many of them derived from measured gaps. They were 0.91 and 0.93 eV off (root mean square). Half of the valence offsets were within 0.38 eV, but 19 missed by over 1 eV, and the worst by 3.9 eV. Sorted afterwards, those with a face that is said to be made neutral by a partly filled plane, or with a warning of a field, did no better than predicting no change, and those with a gap of over 6 eV were about 1.2 eV off. The work and the dipole are unchecked. About a fifth of the library was added after this comparison: most of its magnets, ordered alloys and semimetals, every crystal of over 24 atoms, and those with Pr, Nd or a noble gas.", "properties": {"valence offset": {"bar": "missed, with a mean error in a change of 0.92 eV, against a bar of 0.35 and 1.76 for predicting no change", "least_change_taken_as_resolved": "0.95 eV"}, "conduction offset": {"bar": "missed, with a mean error in a change of 0.70 eV, against a bar of 0.35 and 1.42 for predicting no change", "least_change_taken_as_resolved": "0.95 eV"}}}, "known_limit": "Our DFT code often warns that a k-mesh, which is shifted off Γ, lacks the crystal's symmetry. For 107 bulk crystals with that warning, the HSE06 gaps were within 0.1 eV of VASP's. Its effect on the slabs is untested.", "warnings": ["Only those faces of Ge₃N₄ that have small cells were tried, so it may have one of lower energy.", "Nothing tests how far the two crystals would react in time, or whether this interface could be grown. Other faces, endings or oxygen contents can give very different values."], "caution": "Some of these results are doubtful; see the notes after them.", "substrate": {"formula": "CuAlTe2", "space_group": "I-42d", "lattice_lengths_A": [6.017, 6.017, 11.96], "face": "(110)", "cells_in_the_ending": 1, "outer_planes_before_relaxing": "CuAlTe₂, CuAlTe₂ at 2.2 Å", "on_the_relaxed_bare_face": "each element's outermost atom lies at a depth of 0.0 Å for Te, 1.0 Å for Cu and 1.1 Å for Al", "hse06_gap_eV": 2.11, "r2scan_rvv10_gap_without_spin_orbit_coupling_eV": 1.69, "spin_orbit_coupling_included": true, "bare_ionisation_energy_eV": 5.32, "bare_electron_affinity_eV": 3.21}, "film": {"formula": "Ge3N4", "space_group": "P31c", "lattice_lengths_A": [8.207, 8.207, 5.936], "face": "(10-10)", "cells_in_the_ending": 1, "outer_planes_before_relaxing": "Ge, GeN at 0.7 Å, N₄ at 1.3 Å, Ge at 1.8 Å (the cut goes through a plane of Ge₂, and leaves it partly filled, with Ge)", "on_the_relaxed_bare_face": "each element's outermost atom lies at a depth of 0.0 Å for Ge and 0.2 Å for N", "note": "The lattice lengths are the unstrained crystal's, and the bare levels the strained film's.", "hse06_gap_eV": 3.82, "r2scan_rvv10_gap_without_spin_orbit_coupling_eV": 2.77, "spin_orbit_coupling_included": true, "bare_ionisation_energy_eV": 6.71, "bare_electron_affinity_eV": 2.89}, "fit": "2 cells of Ge₃N₄(10-10) on 2 of CuAlTe₂(110), with [1-210] along [1-10], in 101.8 Å² and 240 atoms; the film is strained by +3.7% and +0.8% in the plane and −1.6% along its normal", "values": {"valence_offset_eV": -1.52, "conduction_offset_eV": 0.19, "work_of_separation_J_per_m2": 1.28, "shortest_distance_across_A": 1.81, "interface_dipole_eV": -0.13, "alignment": "straddling (type I), with the lower conduction edge in CuAlTe₂ and the higher valence edge in CuAlTe₂"}, "standard_errors": {}, "definitions": {"valence_offset_eV": "The film's valence edge less the substrate's.", "conduction_offset_eV": "The film's conduction edge less the substrate's.", "work_of_separation_J_per_m2": "The energy to part the interface into two relaxed slabs, with the film still strained.", "shortest_distance_across_A": "The shortest distance between an atom of the substrate and one of the film.", "interface_dipole_eV": "How far joining raises the film's levels against the substrate's, from where a common vacuum level puts them."}, "search": ["the learned potential PET-MAD, with D3's dispersion, relaxed 32 placings, and has a work of separation of 1.29 J/m² for this one", "CuAlTe₂ ends, before relaxing and in one cell of its face, in CuAlTe₂, CuAlTe₂ at 2.2 Å", "Ge₃N₄ ends, before relaxing and in one cell of its face, in Ge, GeN at 0.7 Å, N₄ at 1.3 Å, Ge at 1.8 Å (the cut goes through a plane of Ge₂, and leaves it partly filled, with Ge)"], "other_endings": [], "bonding": "shortest distance across 1.81 Å (N–Al, the film's atom first); contacts within 1.17 times their covalent radii and 0.7 Å of both atoms' shortest: N–Al 2.9 per nm² at 1.81–1.86 Å, N–Cu 2.9 per nm² at 1.88–2.17 Å, Ge–Cu 1.0 per nm² at 2.39 Å, Ge–Te 2.0 per nm² at 2.58–2.84 Å", "structure": {"cell_A": [[4.933, 6.934, 0.0], [-9.745, 6.934, 0.0], [0.0, 0.0, 53.76]], "symbols": "Te Cu Al Te Te Cu Al Te Te Cu Al Te Te Cu Al Te Te Cu Al Te Te Cu Al Te Te Cu Al Te Te Cu Al Te Te Cu Al Te Te Cu Al Te Te Cu Al Te Te Cu Al Te Te Cu Al Te Te Cu Al Te Te Cu Al Te Te Cu Al Te Te Cu Al Te Te Cu Al Te Ge Ge N N N N N Ge Ge Ge Ge N N N N N N Ge Ge Ge Ge N N N N N Ge Ge Ge Ge N N N N N Ge Ge Ge Ge N N N N N N Ge Ge Ge Ge N N N N N Ge Ge Ge Ge N N N N N Ge Ge Ge Ge N N N N N N Ge Ge Ge Ge N N N N N Ge Ge Ge Ge N N N N N Ge Ge Ge Ge N N N N N N Ge Ge Ge Ge N N N N N Ge Ge Ge Ge N N N N N Ge Ge Ge Ge N N N N N N Ge Ge Ge Ge N N N N N Ge Ge Ge Ge N N N N N Ge Ge Ge Ge N N N N N N Ge Ge Ge Ge N N N N N Ge Ge", "substrate_atoms": 72, "positions_from_the_learned_potential_A": [[2.34, 6.09, 7.55], [-2.81, 7.24, 8.25], [1.87, 3.65, 8.34], [-0.09, 2.57, 7.21], [-1.19, 6.0, 9.72], [-0.84, 3.4, 9.5], [1.24, 7.01, 9.71], [-5.91, 9.62, 9.74], [0.06, 2.6, 11.8], [-7.25, 10.41, 11.78], [-2.42, 6.9, 11.84], [2.44, 6.05, 11.87], [-6.08, 9.5, 13.92], [1.26, 6.93, 13.96], [-1.2, 3.47, 13.96], [-1.17, 6.1, 14.0], [2.5, 6.1, 16.05], [-2.41, 6.93, 16.09], [-7.28, 10.4, 16.09], [-0.01, 2.57, 16.13], [-1.21, 6.04, 18.18], [-1.2, 3.47, 18.22], [1.26, 6.93, 18.22], [-6.04, 9.56, 18.25], [0.06, 2.66, 20.29], [-7.19, 10.32, 20.45], [-2.38, 6.91, 20.38], [2.49, 6.0, 20.34], [-6.1, 9.6, 22.63], [1.22, 6.96, 22.34], [-1.34, 3.5, 22.4], [-1.2, 6.12, 22.55], [2.44, 6.29, 24.47], [-4.65, 13.65, 24.71], [1.83, 4.57, 26.35], [0.32, 2.5, 24.18], [-5.0, 6.09, 7.55], [-0.4, 0.31, 8.25], [-0.53, 10.58, 8.34], [-2.5, 9.5, 7.21], [-3.59, 12.93, 9.72], [-3.25, 10.33, 9.5], [-6.09, 7.01, 9.71], [-3.5, 2.68, 9.74], [-2.35, 9.53, 11.8], [-4.85, 3.47, 11.78], [-4.82, 13.83, 11.84], [-4.9, 6.05, 11.87], [1.26, 9.5, 13.92], [-6.08, 6.93, 13.96], [-3.61, 10.4, 13.96], [-8.51, 6.1, 14.0], [-4.84, 6.1, 16.05], [-9.75, 6.93, 16.09], [0.06, 10.4, 16.09], [-2.41, 9.5, 16.13], [-3.62, 12.97, 18.18], [-3.61, 10.4, 18.22], [-6.08, 6.93, 18.22], [-3.63, 2.63, 18.25], [-2.34, 9.53, 20.25], [-4.87, 3.48, 20.34], [0.01, 0.04, 20.37], [-4.88, 6.04, 20.36], [1.16, 9.54, 22.45], [-6.0, 7.04, 22.47], [-3.68, 10.33, 22.37], [-8.43, 6.07, 22.5], [-4.54, 6.11, 24.34], [-3.24, 7.79, 25.95], [-4.72, 3.5, 25.0], [-2.4, 9.77, 24.57], [3.91, 7.56, 46.55], [-7.22, 7.12, 45.88], [-7.19, 5.35, 46.43], [-9.11, 7.49, 45.98], [-5.93, 8.2, 46.26], [-2.12, 9.7, 46.07], [-5.03, 10.87, 45.67], [-3.29, 11.05, 45.41], [3.51, 5.05, 44.85], [-9.28, 7.55, 44.06], [-5.77, 9.3, 44.87], [-7.12, 10.51, 44.16], [-7.48, 7.28, 43.96], [-2.9, 11.33, 43.64], [4.34, 6.16, 43.61], [-5.05, 5.71, 43.62], [-4.55, 8.8, 43.5], [1.05, 3.62, 43.18], [-6.83, 5.82, 43.07], [-3.76, 10.17, 42.51], [4.15, 5.86, 41.83], [-2.51, 9.32, 41.47], [-4.9, 11.14, 41.45], [1.18, 3.17, 41.35], [-6.69, 5.82, 41.26], [-9.47, 7.11, 40.94], [-0.09, 1.98, 40.68], [1.75, 4.57, 40.27], [-8.03, 6.3, 40.07], [-4.94, 10.65, 39.67], [-4.57, 8.84, 39.41], [-6.66, 11.02, 39.09], [-3.67, 11.84, 39.0], [-4.93, 5.94, 38.9], [-7.41, 7.58, 38.88], [-5.61, 7.61, 38.48], [1.07, 1.51, 37.83], [2.93, 4.13, 37.26], [-3.84, 12.28, 37.22], [-9.57, 7.02, 37.0], [-5.05, 10.94, 36.69], [-5.38, 7.88, 36.68], [-7.82, 9.62, 36.68], [-2.61, 9.21, 36.66], [-7.13, 5.28, 36.35], [3.47, 7.08, 36.13], [-4.38, 9.33, 36.09], [-6.24, 6.71, 35.52], [1.7, 2.41, 34.87], [-4.97, 5.85, 34.47], [-7.37, 7.67, 34.45], [3.64, 6.64, 34.35], [-4.23, 9.28, 34.26], [-7.01, 10.57, 33.94], [2.37, 5.45, 33.68], [-0.72, 1.1, 33.28], [-5.56, 9.77, 33.08], [-7.4, 7.18, 32.67], [-7.04, 5.37, 32.41], [-9.13, 7.55, 32.09], [-6.14, 8.37, 32.0], [-2.47, 9.4, 31.9], [-4.94, 11.05, 31.88], [-3.15, 11.06, 31.5], [3.54, 4.99, 30.83], [0.45, 0.71, 30.28], [-6.29, 8.81, 30.21], [-7.1, 10.48, 29.98], [-7.53, 7.49, 29.74], [-2.97, 11.34, 29.72], [-5.33, 13.12, 29.7], [-5.1, 5.6, 29.36], [-4.71, 8.82, 29.25], [1.0, 3.63, 29.1], [-6.95, 5.86, 29.18], [-3.78, 10.24, 28.46], [4.18, 5.9, 27.9], [-2.57, 8.96, 27.73], [-4.57, 11.38, 27.27], [1.06, 3.22, 27.27], [-6.81, 5.85, 27.34], [-9.52, 7.06, 26.79], [-0.15, 1.96, 26.66], [-3.31, 12.46, 26.26], [-0.96, 11.02, 46.55], [-2.35, 3.65, 45.88], [-2.32, 1.88, 46.43], [-4.24, 4.03, 45.98], [-1.06, 4.73, 46.26], [2.75, 6.23, 46.07], [-0.16, 7.4, 45.67], [1.59, 7.58, 45.41], [-1.37, 8.52, 44.85], [-4.41, 4.08, 44.06], [-0.89, 5.84, 44.87], [-2.25, 7.04, 44.16], [-2.61, 3.81, 43.96], [1.97, 7.86, 43.64], [-0.54, 9.62, 43.61], [-0.18, 2.25, 43.62], [0.32, 5.33, 43.5], [-3.83, 7.08, 43.18], [-1.96, 2.36, 43.07], [1.11, 6.7, 42.51], [-0.72, 9.33, 41.83], [2.37, 5.85, 41.47], [-0.03, 7.67, 41.45], [-3.7, 6.64, 41.35], [-1.82, 2.35, 41.26], [-4.6, 3.64, 40.94], [-4.97, 5.45, 40.68], [-3.13, 8.04, 40.27], [-3.16, 2.84, 40.07], [-0.06, 7.18, 39.67], [0.3, 5.37, 39.41], [-1.79, 7.55, 39.09], [1.2, 8.37, 39.0], [-0.06, 2.47, 38.9], [-2.54, 4.12, 38.88], [-0.74, 4.14, 38.48], [-3.8, 4.97, 37.83], [-1.94, 7.6, 37.26], [1.03, 8.81, 37.22], [-4.69, 3.55, 37.0], [-0.18, 7.47, 36.69], [-0.51, 4.42, 36.68], [-2.95, 6.15, 36.68], [2.26, 5.74, 36.66], [-2.26, 1.81, 36.35], [-1.4, 10.54, 36.13], [0.49, 5.86, 36.09], [-1.37, 3.24, 35.52], [-3.18, 5.88, 34.87], [-0.1, 2.38, 34.47], [-2.5, 4.2, 34.45], [-1.23, 10.1, 34.35], [0.65, 5.82, 34.26], [-2.13, 7.11, 33.94], [-2.5, 8.92, 33.68], [-5.59, 4.57, 33.28], [-0.69, 6.3, 33.08], [-2.53, 3.72, 32.67], [-2.16, 1.91, 32.41], [-4.26, 4.08, 32.09], [-1.26, 4.91, 32.0], [2.41, 5.94, 31.9], [-0.07, 7.58, 31.88], [1.73, 7.61, 31.51], [-1.31, 8.46, 30.85], [-4.41, 4.11, 30.24], [-1.46, 5.33, 30.21], [-2.17, 7.04, 29.99], [-2.65, 3.99, 29.66], [1.97, 7.87, 29.73], [-0.46, 9.58, 29.69], [-0.21, 2.3, 29.65], [0.17, 5.29, 29.33], [-3.46, 7.5, 28.77], [-1.99, 2.36, 29.09], [1.14, 6.69, 28.56], [-0.72, 9.22, 27.9], [2.4, 5.68, 27.68], [0.32, 7.78, 27.31], [-3.63, 6.51, 27.25], [-1.89, 2.09, 27.25], [-4.9, 3.63, 26.87], [-5.02, 5.37, 27.42], [1.61, 8.54, 26.1]], "relaxed_positions_A": [[2.34, 6.09, 7.55], [-2.81, 7.24, 8.25], [1.87, 3.65, 8.34], [-0.09, 2.57, 7.21], [-1.19, 6.0, 9.72], [-0.84, 3.4, 9.5], [1.24, 7.01, 9.71], [-5.91, 9.62, 9.74], [0.06, 2.6, 11.8], [-7.25, 10.41, 11.78], [-2.42, 6.9, 11.84], [2.44, 6.05, 11.87], [-6.08, 9.5, 13.92], [1.26, 6.93, 13.96], [-1.2, 3.47, 13.96], [-1.17, 6.1, 14.0], [2.5, 6.1, 16.05], [-2.41, 6.93, 16.09], [-7.28, 10.4, 16.09], [-0.01, 2.57, 16.13], [-1.21, 6.04, 18.18], [-1.2, 3.47, 18.22], [1.26, 6.93, 18.22], [-6.04, 9.56, 18.25], [0.06, 2.68, 20.3], [-7.2, 10.36, 20.43], [-2.36, 6.94, 20.38], [2.49, 6.02, 20.36], [-6.1, 9.63, 22.61], [1.24, 7.03, 22.34], [-1.32, 3.53, 22.41], [-1.14, 6.15, 22.54], [2.45, 6.26, 24.46], [-4.67, 13.61, 24.73], [1.81, 4.5, 26.31], [0.36, 2.52, 24.2], [-5.0, 6.09, 7.55], [-0.4, 0.31, 8.25], [-0.53, 10.58, 8.34], [-2.5, 9.5, 7.21], [-3.59, 12.93, 9.72], [-3.25, 10.33, 9.5], [-6.09, 7.01, 9.71], [-3.5, 2.68, 9.74], [-2.35, 9.53, 11.8], [-4.85, 3.47, 11.78], [-4.82, 13.83, 11.84], [-4.9, 6.05, 11.87], [1.26, 9.5, 13.92], [-6.08, 6.93, 13.96], [-3.61, 10.4, 13.96], [-8.51, 6.1, 14.0], [-4.84, 6.1, 16.05], [-9.75, 6.93, 16.09], [0.06, 10.4, 16.09], [-2.41, 9.5, 16.13], [-3.62, 12.97, 18.18], [-3.61, 10.4, 18.22], [-6.08, 6.93, 18.22], [-3.63, 2.63, 18.25], [-2.32, 9.57, 20.25], [-4.85, 3.52, 20.31], [0.02, 0.05, 20.37], [-4.87, 6.07, 20.38], [1.15, 9.6, 22.45], [-5.94, 7.08, 22.52], [-3.68, 10.35, 22.35], [-8.39, 6.09, 22.53], [-4.4, 6.1, 24.29], [-3.24, 7.82, 25.97], [-4.66, 3.47, 25.04], [-2.42, 9.84, 24.61], [3.9, 7.52, 46.54], [-7.24, 7.08, 45.86], [-7.21, 5.31, 46.42], [-9.13, 7.45, 45.97], [-5.95, 8.16, 46.25], [-2.13, 9.66, 46.06], [-5.04, 10.83, 45.65], [-3.3, 11.01, 45.4], [3.49, 5.01, 44.83], [-9.29, 7.51, 44.05], [-5.78, 9.26, 44.86], [-7.14, 10.47, 44.15], [-7.5, 7.24, 43.95], [-2.91, 11.29, 43.62], [4.32, 6.12, 43.6], [-5.07, 5.67, 43.61], [-4.56, 8.76, 43.48], [1.03, 3.58, 43.17], [-6.84, 5.78, 43.06], [-3.78, 10.13, 42.5], [4.13, 5.82, 41.82], [-2.52, 9.28, 41.46], [-4.92, 11.1, 41.43], [1.16, 3.13, 41.34], [-6.71, 5.78, 41.24], [-9.49, 7.07, 40.93], [-0.11, 1.94, 40.67], [1.73, 4.53, 40.26], [-8.04, 6.26, 40.06], [-4.95, 10.61, 39.65], [-4.58, 8.8, 39.4], [-6.68, 10.98, 39.08], [-3.68, 11.8, 38.99], [-4.95, 5.9, 38.89], [-7.42, 7.54, 38.87], [-5.63, 7.57, 38.47], [1.06, 1.47, 37.82], [2.92, 4.09, 37.25], [-3.86, 12.24, 37.21], [-9.58, 6.98, 36.99], [-5.06, 10.9, 36.68], [-5.4, 7.84, 36.66], [-7.83, 9.58, 36.66], [-2.63, 9.17, 36.65], [-7.15, 5.24, 36.34], [3.45, 7.04, 36.12], [-4.39, 9.29, 36.08], [-6.25, 6.67, 35.51], [1.68, 2.37, 34.86], [-4.99, 5.81, 34.46], [-7.38, 7.63, 34.44], [3.63, 6.6, 34.34], [-4.24, 9.24, 34.25], [-7.02, 10.53, 33.93], [2.36, 5.41, 33.67], [-0.73, 1.06, 33.26], [-5.58, 9.73, 33.07], [-7.42, 7.14, 32.66], [-7.05, 5.33, 32.4], [-9.14, 7.51, 32.08], [-6.15, 8.33, 31.99], [-2.48, 9.36, 31.89], [-4.96, 11.01, 31.87], [-3.17, 11.02, 31.49], [3.53, 4.95, 30.81], [0.44, 0.67, 30.27], [-6.29, 8.78, 30.2], [-7.1, 10.45, 29.97], [-7.54, 7.47, 29.73], [-3.0, 11.31, 29.7], [-5.35, 13.09, 29.67], [-5.12, 5.56, 29.36], [-4.72, 8.79, 29.24], [1.0, 3.6, 29.1], [-6.97, 5.84, 29.17], [-3.79, 10.2, 28.44], [4.16, 5.86, 27.87], [-2.58, 8.93, 27.72], [-4.58, 11.34, 27.24], [1.06, 3.17, 27.29], [-6.81, 5.81, 27.33], [-9.52, 7.01, 26.76], [-0.14, 1.93, 26.66], [-3.3, 12.39, 26.25], [-0.97, 10.98, 46.54], [-2.37, 3.61, 45.86], [-2.33, 1.84, 46.42], [-4.26, 3.99, 45.97], [-1.08, 4.69, 46.25], [2.74, 6.19, 46.06], [-0.17, 7.36, 45.65], [1.57, 7.54, 45.4], [-1.38, 8.48, 44.83], [-4.42, 4.04, 44.05], [-0.91, 5.8, 44.86], [-2.27, 7.0, 44.15], [-2.63, 3.77, 43.95], [1.96, 7.82, 43.62], [-0.55, 9.58, 43.6], [-0.19, 2.21, 43.61], [0.31, 5.29, 43.48], [-3.84, 7.04, 43.17], [-1.97, 2.32, 43.06], [1.1, 6.66, 42.5], [-0.74, 9.28, 41.82], [2.35, 5.81, 41.46], [-0.04, 7.63, 41.43], [-3.71, 6.6, 41.34], [-1.83, 2.31, 41.24], [-4.62, 3.6, 40.93], [-4.98, 5.41, 40.67], [-3.14, 8.0, 40.26], [-3.17, 2.8, 40.06], [-0.08, 7.14, 39.65], [0.29, 5.33, 39.4], [-1.8, 7.51, 39.08], [1.19, 8.33, 38.99], [-0.08, 2.43, 38.89], [-2.55, 4.08, 38.87], [-0.75, 4.1, 38.47], [-3.82, 4.93, 37.82], [-1.96, 7.56, 37.25], [1.02, 8.77, 37.21], [-4.71, 3.51, 36.99], [-0.19, 7.43, 36.68], [-0.53, 4.38, 36.66], [-2.96, 6.11, 36.66], [2.25, 5.7, 36.65], [-2.27, 1.77, 36.34], [-1.42, 10.5, 36.12], [0.48, 5.82, 36.08], [-1.38, 3.2, 35.51], [-3.19, 5.84, 34.86], [-0.12, 2.34, 34.46], [-2.51, 4.16, 34.44], [-1.25, 10.06, 34.34], [0.63, 5.78, 34.25], [-2.15, 7.07, 33.93], [-2.52, 8.88, 33.67], [-5.61, 4.53, 33.26], [-0.7, 6.26, 33.07], [-2.54, 3.68, 32.66], [-2.18, 1.87, 32.4], [-4.27, 4.04, 32.08], [-1.28, 4.87, 31.99], [2.39, 5.9, 31.89], [-0.09, 7.54, 31.87], [1.71, 7.57, 31.49], [-1.32, 8.41, 30.84], [-4.43, 4.07, 30.23], [-1.47, 5.29, 30.2], [-2.18, 7.0, 29.97], [-2.66, 3.95, 29.64], [1.94, 7.83, 29.71], [-0.48, 9.55, 29.67], [-0.22, 2.27, 29.65], [0.16, 5.25, 29.32], [-3.47, 7.47, 28.75], [-2.0, 2.31, 29.07], [1.12, 6.64, 28.53], [-0.72, 9.18, 27.87], [2.38, 5.62, 27.65], [0.3, 7.73, 27.29], [-3.64, 6.47, 27.23], [-1.88, 2.01, 27.24], [-4.89, 3.6, 26.88], [-5.01, 5.33, 27.42], [1.62, 8.45, 26.07]], "largest_force_eV_per_A": 0.026}, "notes_on_the_results": {"warnings": ["Alone, the slab of Ge₃N₄ has states deep in its gap, as a face that isn't fully reconstructed does. Its bare levels, the dipole and the work may therefore be far from a real surface's, and so may the line-up where the crystals hardly bond.", "The joined cell has next to no gap in r²SCAN, so the offsets depend on how the states there are filled.", "The joined cell has rearranged, moving an atom of Al in CuAlTe₂ by 2.1 Å and an atom of Ge in Ge₃N₄ by 1.3 Å, and another search could end elsewhere."]}, "run_times": ["structure search with the learned potential PET-MAD and D3 (240 atoms): 974 s on 16 vCPUs (AMD EPYC).", "r²SCAN+rVV10 potentials and edges of a bulk crystal in our DFT code, 2 runs (8 to 28 atoms): 8 to 26 s each on 16 vCPUs (AMD EPYC).", "HSE06 band edges of a bulk crystal in our DFT code (8 atoms): 17 s on 16 vCPUs (AMD EPYC).", "HSE06 band edges of a bulk crystal in our DFT code (28 atoms): 16 s on 60 vCPUs (AMD EPYC).", "r²SCAN+rVV10 relaxation of a slab in our DFT code, 3 runs (72 to 240 atoms): 64 to 935 s each on 16 vCPUs (AMD EPYC).", "r²SCAN+rVV10 single point of a slab in our DFT code, 3 runs (72 to 240 atoms): 56 to 561 s each on 16 vCPUs (AMD EPYC)."]}